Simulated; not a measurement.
{"series": "S in silicides, at vacancies", "what_changes": "the host", "about": "These values are gathered from the members' own records, and the series may have further members that aren't given here. A pair of members is compared in the methods that have both. The methods disagree on it if two put it in opposite orders, each by more than any stated margin, and it's otherwise too close to tell if one is within that margin. Signs are counted likewise. A percentage is null where the mean size is within the margin. Agreement between methods doesn't show that they're right.", "quantities": [{"quantity": "the static solution energy from the guest's element, with the removed atom going to its own pure element, in eV", "methods_and_checks": ["The guest's element is taken as S₂ gas, which is not its standard state. Calculated in VASP, in an ideal crystal, at r²SCAN's structures, which began from learned potentials' searches. The other methods are single points. We found no sound measurement for this sort of guest and host, so these values are unchecked."], "members": [{"member": "C49 TiSi₂ (Si site)", "note": "Si has 2 kinds of site, and its lowest vacancy found is on the Wyckoff site 4c alone, and on another site 4c with the guest, so the binding energy includes that move.", "r²SCAN": 0.28, "r²SCAN+rVV10": 0.13, "PBEsol": 0.07, "RPBE": 0.58}, {"member": "C49 TiSi₂ (Ti site)", "r²SCAN": 4.15, "r²SCAN+rVV10": 4.03, "PBEsol": 3.58, "RPBE": 3.91}, {"member": "TiSi (Si site)", "r²SCAN": -0.28, "PBEsol": -0.59, "RPBE": 0.09}, {"member": "TiSi (Ti site)", "note": "That vacancy isn't a plain one: with the guest a host atom leaves its site.", "r²SCAN": 2.81, "r²SCAN+rVV10": 2.64, "PBEsol": 2.22, "RPBE": 2.76}, {"member": "TiSi₂ (Si site)", "note": "In the lowest interstitial at least one of the host's atoms has left its own site, which may take a high barrier. The values assume that such an atom stays near, though it may go off altogether and leave the guest with a vacancy. Its own record lists a doubt.", "r²SCAN": -0.84, "r²SCAN+rVV10": -1.02, "PBEsol": -1.05, "RPBE": -0.41}, {"member": "TiSi₂ (Ti site)", "note": "In the lowest interstitial at least one of the host's atoms has left its own site, which may take a high barrier. The values assume that such an atom stays near, though it may go off altogether and leave the guest with a vacancy. That vacancy isn't a plain one: with the guest a host atom takes another element's site. Its own record lists a doubt.", "r²SCAN": 3.6, "r²SCAN+rVV10": 3.43, "PBEsol": 2.98, "RPBE": 3.56}, {"member": "Ti₅Si₃ (Si site)", "r²SCAN": -1.45, "r²SCAN+rVV10": -1.64, "PBEsol": -1.67, "RPBE": -0.92}, {"member": "Ti₅Si₃ (Ti site)", "note": "Ti has 2 kinds of site, and its lowest vacancy found is on the Wyckoff site 4d alone, and on the site 6g with the guest, so the binding energy includes that move. The guest is hardly bound, or repelled, at the places tried near that vacancy, and one further off may bind it more.", "r²SCAN": -0.35, "r²SCAN+rVV10": -0.47, "PBEsol": -0.58, "RPBE": -0.02}, {"member": "VSi₂ (Si site)", "r²SCAN": 0.2, "r²SCAN+rVV10": 0.03, "PBEsol": -0.13, "RPBE": 0.51}, {"member": "VSi₂ (V site)", "r²SCAN": 4.48, "r²SCAN+rVV10": 4.3, "PBEsol": 3.67, "RPBE": 4.21}, {"member": "CoSi (Co site)", "note": "Its own record lists a doubt.", "r²SCAN": 4.5, "r²SCAN+rVV10": 4.34, "PBEsol": 3.93, "RPBE": 4.29}, {"member": "CoSi (Si site)", "note": "Its own record lists a doubt.", "r²SCAN": 1.73, "r²SCAN+rVV10": 1.56, "PBEsol": 1.24, "RPBE": 1.84}, {"member": "CoSi₂ (Co site)", "r²SCAN": 1.4, "r²SCAN+rVV10": 1.21, "PBEsol": 1.26, "RPBE": 1.76}, {"member": "CoSi₂ (Si site)", "r²SCAN": 0.27, "r²SCAN+rVV10": 0.09, "PBEsol": 0.02, "RPBE": 0.58}, {"member": "NiSi (Ni site)", "r²SCAN": 2.97, "r²SCAN+rVV10": 2.82, "PBEsol": 2.55, "RPBE": 2.91}, {"member": "NiSi (Si site)", "r²SCAN": 0.49, "r²SCAN+rVV10": 0.33, "PBEsol": 0.31, "RPBE": 0.79}, {"member": "NiSi₂ (Ni site)", "note": "That vacancy isn't a plain one: with the guest a host atom takes another element's site.", "r²SCAN": 3.68, "r²SCAN+rVV10": 3.52, "PBEsol": 2.96, "RPBE": 3.22}, {"member": "NiSi₂ (Si site)", "r²SCAN": 0.8, "r²SCAN+rVV10": 0.65, "PBEsol": 0.38, "RPBE": 0.79}, {"member": "Ni₂Si (Ni site)", "note": "Ni has 2 kinds of site, and its lowest vacancy found is on the Wyckoff site 4c alone, and on another site 4c with the guest, so the binding energy includes that move. That vacancy isn't a plain one: with the guest a host atom takes another element's site. Its own record lists a doubt.", "r²SCAN": 2.62, "r²SCAN+rVV10": 2.44, "PBEsol": 2.18, "RPBE": 2.82}, {"member": "Ni₂Si (Si site)", "note": "Its own record lists a doubt.", "r²SCAN": 1.27, "r²SCAN+rVV10": 1.11, "PBEsol": 1.07, "RPBE": 1.51}, {"member": "Ni₃Si (Ni site)", "note": "That vacancy isn't a plain one: with the guest a host atom takes another element's site. Its own record lists a doubt.", "r²SCAN": 1.62, "r²SCAN+rVV10": 1.45, "PBEsol": 1.2, "RPBE": 1.78}, {"member": "Ni₃Si (Si site)", "note": "Its own record lists a doubt.", "r²SCAN": 1.86, "r²SCAN+rVV10": 1.7, "PBEsol": 1.57, "RPBE": 2.03}, {"member": "ZrSi₂ (Si site)", "note": "Si has 2 kinds of site, and its lowest vacancy found is on the Wyckoff site 4c alone, and on another site 4c with the guest, so the binding energy includes that move.", "r²SCAN": -0.26, "r²SCAN+rVV10": -0.39, "PBEsol": -0.27, "RPBE": 0.15}, {"member": "ZrSi₂ (Zr site)", "note": "That vacancy isn't a plain one: with the guest a host atom leaves its site.", "r²SCAN": 3.84, "r²SCAN+rVV10": 3.72, "PBEsol": 3.67, "RPBE": 3.9}, {"member": "NbSi₂ (Nb site)", "note": "In the lowest interstitial at least one of the host's atoms has left its own site, which may take a high barrier. The values assume that such an atom stays near, though it may go off altogether and leave the guest with a vacancy. By the quicker settings, the guest in the undisturbed crystal lies about 0.5 eV higher, and would have a higher solution energy, a stronger binding to vacancies and perhaps a lower barrier, by up to that much. Its own record lists a doubt.", "r²SCAN": 4.21, "r²SCAN+rVV10": 4.08, "PBEsol": 3.69, "RPBE": 4.13}, {"member": "NbSi₂ (Si site)", "note": "In the lowest interstitial at least one of the host's atoms has left its own site, which may take a high barrier. The values assume that such an atom stays near, though it may go off altogether and leave the guest with a vacancy. By the quicker settings, the guest in the undisturbed crystal lies about 0.5 eV higher, and would have a higher solution energy, a stronger binding to vacancies and perhaps a lower barrier, by up to that much. Its own record lists a doubt.", "r²SCAN": -0.04, "r²SCAN+rVV10": -0.21, "PBEsol": -0.28, "RPBE": 0.34}, {"member": "MoSi₂ (Mo site)", "note": "Its own record lists a doubt.", "r²SCAN": 5.13, "r²SCAN+rVV10": 4.97, "PBEsol": 4.38, "RPBE": 4.86}, {"member": "MoSi₂ (Si site)", "note": "Its own record lists a doubt.", "r²SCAN": 1.02, "r²SCAN+rVV10": 0.84, "PBEsol": 0.62, "RPBE": 1.26}, {"member": "Mo₃Si (Mo site)", "r²SCAN": 1.56, "r²SCAN+rVV10": 1.37, "PBEsol": 0.97, "RPBE": 1.61}, {"member": "Mo₃Si (Si site)", "r²SCAN": 1.92, "r²SCAN+rVV10": 1.74, "PBEsol": 1.53, "RPBE": 2.16}, {"member": "CsCl-type RuSi (Ru site)", "note": "Its own record lists a doubt.", "r²SCAN": 4.56, "r²SCAN+rVV10": 4.41, "PBEsol": 3.72, "RPBE": 4.22}, {"member": "CsCl-type RuSi (Si site)", "note": "Its own record lists a doubt.", "r²SCAN": 2.03, "r²SCAN+rVV10": 1.87, "PBEsol": 1.49, "RPBE": 2.01}, {"member": "RhSi (Rh site)", "r²SCAN": 2.62, "r²SCAN+rVV10": 2.47, "PBEsol": 2.21, "RPBE": 2.63}, {"member": "RhSi (Si site)", "r²SCAN": 0.74, "r²SCAN+rVV10": 0.58, "PBEsol": 0.64, "RPBE": 1.07}, {"member": "Pd₂Si (Pd site)", "note": "Pd has 2 kinds of site, and its lowest vacancy found is on the Wyckoff site 3g with or without the guest.", "r²SCAN": 1.82, "r²SCAN+rVV10": 1.74, "PBEsol": 1.67, "RPBE": 1.93}, {"member": "Pd₂Si (Si site)", "note": "Si has 2 kinds of site, and its lowest vacancy found is on the Wyckoff site 2c with or without the guest.", "r²SCAN": 0.72, "r²SCAN+rVV10": 0.59, "PBEsol": 0.83, "RPBE": 1.1}, {"member": "TaSi₂ (Si site)", "note": "In the lowest interstitial at least one of the host's atoms has left its own site, which may take a high barrier. The values assume that such an atom stays near, though it may go off altogether and leave the guest with a vacancy. By the quicker settings, the guest in the undisturbed crystal lies about 0.5 eV higher, and would have a higher solution energy, a stronger binding to vacancies and perhaps a lower barrier, by up to that much. Its own record lists a doubt.", "r²SCAN": 0.38, "r²SCAN+rVV10": 0.21, "PBEsol": 0.08, "RPBE": 0.69}, {"member": "TaSi₂ (Ta site)", "note": "In the lowest interstitial at least one of the host's atoms has left its own site, which may take a high barrier. The values assume that such an atom stays near, though it may go off altogether and leave the guest with a vacancy. By the quicker settings, the guest in the undisturbed crystal lies about 0.5 eV higher, and would have a higher solution energy, a stronger binding to vacancies and perhaps a lower barrier, by up to that much. Its own record lists a doubt.", "r²SCAN": 4.17, "r²SCAN+rVV10": 4.02, "PBEsol": 3.44, "RPBE": 3.97}, {"member": "WSi₂ (Si site)", "note": "Its own record lists a doubt.", "r²SCAN": 1.48, "r²SCAN+rVV10": 1.31, "PBEsol": 1.04, "RPBE": 1.65}, {"member": "WSi₂ (W site)", "note": "Its own record lists a doubt.", "r²SCAN": 4.7, "r²SCAN+rVV10": 4.54, "PBEsol": 3.96, "RPBE": 4.43}, {"member": "IrSi (Ir site)", "r²SCAN": 1.85, "r²SCAN+rVV10": 1.71, "PBEsol": 1.43, "RPBE": 1.89}, {"member": "IrSi (Si site)", "r²SCAN": 1.27, "r²SCAN+rVV10": 1.12, "PBEsol": 1.11, "RPBE": 1.52}]}, {"quantity": "the static binding energy of an interstitial guest to the vacancy, positive where they attract, in eV", "methods_and_checks": ["Calculated in VASP, in an ideal crystal, at r²SCAN's structures, which began from learned potentials' searches. The other methods are single points. We found no sound measurement for this sort of guest and host, so these values are unchecked."], "members": [{"member": "C49 TiSi₂ (Si site)", "note": "Si has 2 kinds of site, and its lowest vacancy found is on the Wyckoff site 4c alone, and on another site 4c with the guest, so the binding energy includes that move.", "r²SCAN": 4.71, "r²SCAN+rVV10": 4.83, "PBEsol": 4.82, "RPBE": 4.3}, {"member": "C49 TiSi₂ (Ti site)", "r²SCAN": 3.07, "r²SCAN+rVV10": 3.13, "PBEsol": 3.11, "RPBE": 2.86}, {"member": "TiSi (Si site)", "r²SCAN": 5.55, "r²SCAN+rVV10": 5.65, "PBEsol": 5.36, "RPBE": 4.9}, {"member": "TiSi (Ti site)", "note": "That vacancy isn't a plain one: with the guest a host atom leaves its site.", "r²SCAN": 3.04, "r²SCAN+rVV10": 3.13, "PBEsol": 2.98, "RPBE": 2.78}, {"member": "TiSi₂ (Si site)", "note": "In the lowest interstitial at least one of the host's atoms has left its own site, which may take a high barrier. The values assume that such an atom stays near, though it may go off altogether and leave the guest with a vacancy. Its own record lists a doubt.", "r²SCAN": 4.94, "r²SCAN+rVV10": 5.09, "PBEsol": 5.46, "RPBE": 4.81}, {"member": "TiSi₂ (Ti site)", "note": "In the lowest interstitial at least one of the host's atoms has left its own site, which may take a high barrier. The values assume that such an atom stays near, though it may go off altogether and leave the guest with a vacancy. That vacancy isn't a plain one: with the guest a host atom takes another element's site. Its own record lists a doubt.", "r²SCAN": 2.21, "r²SCAN+rVV10": 2.3, "PBEsol": 2.66, "RPBE": 2.29}, {"member": "Ti₅Si₃ (Si site)", "r²SCAN": 1.8, "r²SCAN+rVV10": 1.85, "PBEsol": 1.73, "RPBE": 1.52}, {"member": "Ti₅Si₃ (Ti site)", "note": "Ti has 2 kinds of site, and its lowest vacancy found is on the Wyckoff site 4d alone, and on the site 6g with the guest, so the binding energy includes that move. The guest is hardly bound, or repelled, at the places tried near that vacancy, and one further off may bind it more.", "r²SCAN": -0.51, "r²SCAN+rVV10": -0.56, "PBEsol": -0.55, "RPBE": -0.47}, {"member": "VSi₂ (Si site)", "r²SCAN": 6.78, "r²SCAN+rVV10": 6.91, "PBEsol": 6.92, "RPBE": 6.41}, {"member": "VSi₂ (V site)", "r²SCAN": 3.58, "r²SCAN+rVV10": 3.66, "PBEsol": 3.82, "RPBE": 3.63}, {"member": "CoSi (Co site)", "note": "Its own record lists a doubt.", "r²SCAN": 3.18, "r²SCAN+rVV10": 3.29, "PBEsol": 3.39, "RPBE": 2.98}, {"member": "CoSi (Si site)", "note": "Its own record lists a doubt.", "r²SCAN": 7.44, "r²SCAN+rVV10": 7.65, "PBEsol": 7.59, "RPBE": 6.57}, {"member": "CoSi₂ (Co site)", "r²SCAN": 1.85, "r²SCAN+rVV10": 1.85, "PBEsol": 1.7, "RPBE": 1.59}, {"member": "CoSi₂ (Si site)", "r²SCAN": 3.23, "r²SCAN+rVV10": 3.31, "PBEsol": 3.23, "RPBE": 2.71}, {"member": "NiSi (Ni site)", "r²SCAN": 2.08, "r²SCAN+rVV10": 2.11, "PBEsol": 2.01, "RPBE": 1.93}, {"member": "NiSi (Si site)", "r²SCAN": 4.16, "r²SCAN+rVV10": 4.3, "PBEsol": 4.28, "RPBE": 3.67}, {"member": "NiSi₂ (Ni site)", "note": "That vacancy isn't a plain one: with the guest a host atom takes another element's site.", "r²SCAN": 2.2, "r²SCAN+rVV10": 2.21, "PBEsol": 2.05, "RPBE": 1.97}, {"member": "NiSi₂ (Si site)", "r²SCAN": 2.83, "r²SCAN+rVV10": 2.91, "PBEsol": 3.04, "RPBE": 2.87}, {"member": "Ni₂Si (Ni site)", "note": "Ni has 2 kinds of site, and its lowest vacancy found is on the Wyckoff site 4c alone, and on another site 4c with the guest, so the binding energy includes that move. That vacancy isn't a plain one: with the guest a host atom takes another element's site. Its own record lists a doubt.", "r²SCAN+rVV10": 2.52, "PBEsol": 2.49, "RPBE": 1.96}, {"member": "Ni₂Si (Si site)", "note": "Its own record lists a doubt.", "r²SCAN": 4.64, "r²SCAN+rVV10": 4.8, "PBEsol": 4.7, "RPBE": 3.94}, {"member": "Ni₃Si (Ni site)", "note": "That vacancy isn't a plain one: with the guest a host atom takes another element's site. Its own record lists a doubt.", "r²SCAN": 3.58, "r²SCAN+rVV10": 3.75, "PBEsol": 3.64, "RPBE": 2.96}, {"member": "Ni₃Si (Si site)", "note": "Its own record lists a doubt.", "r²SCAN": 5.46, "r²SCAN+rVV10": 5.7, "PBEsol": 5.65, "RPBE": 4.63}, {"member": "ZrSi₂ (Si site)", "note": "Si has 2 kinds of site, and its lowest vacancy found is on the Wyckoff site 4c alone, and on another site 4c with the guest, so the binding energy includes that move.", "r²SCAN": 3.66, "r²SCAN+rVV10": 3.75, "PBEsol": 3.85, "RPBE": 3.53}, {"member": "ZrSi₂ (Zr site)", "note": "That vacancy isn't a plain one: with the guest a host atom leaves its site.", "r²SCAN": 2.38, "r²SCAN+rVV10": 2.43, "PBEsol": 2.31, "RPBE": 2.24}, {"member": "NbSi₂ (Nb site)", "note": "In the lowest interstitial at least one of the host's atoms has left its own site, which may take a high barrier. The values assume that such an atom stays near, though it may go off altogether and leave the guest with a vacancy. By the quicker settings, the guest in the undisturbed crystal lies about 0.5 eV higher, and would have a higher solution energy, a stronger binding to vacancies and perhaps a lower barrier, by up to that much. Its own record lists a doubt.", "r²SCAN": 2.97, "r²SCAN+rVV10": 3.04, "PBEsol": 3.13, "RPBE": 2.98}, {"member": "NbSi₂ (Si site)", "note": "In the lowest interstitial at least one of the host's atoms has left its own site, which may take a high barrier. The values assume that such an atom stays near, though it may go off altogether and leave the guest with a vacancy. By the quicker settings, the guest in the undisturbed crystal lies about 0.5 eV higher, and would have a higher solution energy, a stronger binding to vacancies and perhaps a lower barrier, by up to that much. Its own record lists a doubt.", "r²SCAN": 5.67, "r²SCAN+rVV10": 5.83, "PBEsol": 6.02, "RPBE": 5.48}, {"member": "MoSi₂ (Mo site)", "note": "Its own record lists a doubt.", "r²SCAN": 4.77, "r²SCAN+rVV10": 4.85, "PBEsol": 4.78, "RPBE": 4.55}, {"member": "MoSi₂ (Si site)", "note": "Its own record lists a doubt.", "r²SCAN": 7.25, "r²SCAN+rVV10": 7.4, "PBEsol": 7.26, "RPBE": 6.67}, {"member": "Mo₃Si (Mo site)", "r²SCAN": 5.74, "r²SCAN+rVV10": 5.92, "PBEsol": 5.99, "RPBE": 5.4}, {"member": "Mo₃Si (Si site)", "r²SCAN": 6.86, "r²SCAN+rVV10": 7.06, "PBEsol": 6.98, "RPBE": 6.29}, {"member": "CsCl-type RuSi (Ru site)", "note": "Its own record lists a doubt.", "r²SCAN": 3.53, "r²SCAN+rVV10": 3.67, "PBEsol": 3.84, "RPBE": 3.46}, {"member": "CsCl-type RuSi (Si site)", "note": "Its own record lists a doubt.", "r²SCAN": 4.29, "r²SCAN+rVV10": 4.54, "PBEsol": 4.91, "RPBE": 4.23}, {"member": "RhSi (Rh site)", "r²SCAN": 3.36, "r²SCAN+rVV10": 3.47, "PBEsol": 3.57, "RPBE": 3.28}, {"member": "RhSi (Si site)", "r²SCAN": 5.34, "r²SCAN+rVV10": 5.55, "PBEsol": 5.55, "RPBE": 4.88}, {"member": "Pd₂Si (Pd site)", "note": "Pd has 2 kinds of site, and its lowest vacancy found is on the Wyckoff site 3g with or without the guest.", "r²SCAN+rVV10": 0.56, "PBEsol": 0.7}, {"member": "Pd₂Si (Si site)", "note": "Si has 2 kinds of site, and its lowest vacancy found is on the Wyckoff site 2c with or without the guest.", "r²SCAN": 2.32, "r²SCAN+rVV10": 2.52, "PBEsol": 2.78, "RPBE": 1.94}, {"member": "TaSi₂ (Si site)", "note": "In the lowest interstitial at least one of the host's atoms has left its own site, which may take a high barrier. The values assume that such an atom stays near, though it may go off altogether and leave the guest with a vacancy. By the quicker settings, the guest in the undisturbed crystal lies about 0.5 eV higher, and would have a higher solution energy, a stronger binding to vacancies and perhaps a lower barrier, by up to that much. Its own record lists a doubt.", "r²SCAN": 6.13, "r²SCAN+rVV10": 6.27, "PBEsol": 6.34, "RPBE": 5.8}, {"member": "TaSi₂ (Ta site)", "note": "In the lowest interstitial at least one of the host's atoms has left its own site, which may take a high barrier. The values assume that such an atom stays near, though it may go off altogether and leave the guest with a vacancy. By the quicker settings, the guest in the undisturbed crystal lies about 0.5 eV higher, and would have a higher solution energy, a stronger binding to vacancies and perhaps a lower barrier, by up to that much. Its own record lists a doubt.", "r²SCAN": 3.77, "r²SCAN+rVV10": 3.85, "PBEsol": 3.95, "RPBE": 3.71}, {"member": "WSi₂ (Si site)", "note": "Its own record lists a doubt.", "r²SCAN": 7.02, "r²SCAN+rVV10": 7.2, "PBEsol": 6.94, "RPBE": 6.26}, {"member": "WSi₂ (W site)", "note": "Its own record lists a doubt.", "r²SCAN": 5.11, "r²SCAN+rVV10": 5.23, "PBEsol": 4.92, "RPBE": 4.6}, {"member": "IrSi (Ir site)", "r²SCAN": 2.27, "r²SCAN+rVV10": 2.38, "PBEsol": 2.46, "RPBE": 2.21}, {"member": "IrSi (Si site)", "r²SCAN": 4.52, "r²SCAN+rVV10": 4.7, "PBEsol": 4.6, "RPBE": 4.12}]}]}